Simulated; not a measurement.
{"formula": "Nb6AuAl", "space_group": "Pm-3", "property": "a calculation that gave no result", "of": {"calculation": "magnetocrystalline anisotropy", "settings": {"functional": "r2SCAN", "self-consistent": false}}, "method": {"name": "magnetocrystalline anisotropy, for the crystal as relaxed in r²SCAN", "program": "dft"}, "caution": "The crystal's structure or ground state is in some doubt; see the notes after the results.", "structure": {"cell": {"a": 5.202}, "sites": [["Nb", "6f", 0.2512, 0, 0.5], ["Au", "1a", 0, 0, 0], ["Al", "1b", 0.5, 0.5, 0.5]], "relaxed_in": "r²SCAN", "starting_structure": "a guess, made by putting other elements into another crystal's structure, and relaxing or resizing it with learned potentials"}, "ground_state": {"method": "r²SCAN", "program": "dft", "energy_above_hull_meV_per_atom": 20, "magnetic_order": "ferromagnetic", "kind_of_order_is_decided_in_this_method": false}, "notes_on_the_results": {"notes": ["No orbital moments are given, since the spins' response to spin–orbit coupling could not be solved. By its cubic symmetry the crystal has no anisotropy of second order.", "The remaining notes are on the crystal's structure and ground state.", "The magnetic order is undecided, since the lowest states are too close to rank with confidence. DFT often gives a metal weak moments that the real one lacks, so this one's may not be real."]}, "run_times": {"this_calculation": ["r²SCAN single point with force-theorem magnetic anisotropy, stopped by an error (8 atoms, 250 k-points, spin-polarised): 15 s on 16 vCPUs (AMD EPYC)."]}}